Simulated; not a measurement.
{"material": "F-43m InSb(110) on Pnna GeAsSe(001)", "family": "junctions of semiconductors and insulators", "design": {"substrate": "GeAsSe", "film": "InSb", "fit": 1}, "method": "One abrupt interface between two stoichiometric slabs in vacuum, at 0 K, with the film strained to the substrate. Indices are on the axes of each space group's standard setting. Each crystal was relaxed beforehand in r²SCAN+rVV10 in VASP. The learned potential PET-MAD ranked its faces and endings, and with D3 chose the arrangement, and but for magnetic metals and some other magnets set the film's thinning and inner displacements and each slab's far face, which DFT holds as they are. r²SCAN+rVV10 in our DFT code (PAW, 480 eV, dipole correction) relaxed up to 6 Å on each side of the interface, and the same atoms of each slab alone, for up to three pairs of endings. The values are those of the pair with the highest work of separation less the cost of its two cuts, which is the potential's less what the bare slabs gain in DFT. Band edges are those of the unstrained bulk crystals in HSE06, plus any spin–orbit shift from r²SCAN in VASP, lined up by the atoms' potentials in each slab's middle, and followed to the interface along any field there.", "check_against_measurements": {"summary": "The valence offsets were compared with published measurements on 103 pairs, whatever face was measured, and the conduction offsets on 40, many of them derived from measured gaps. They were 0.91 and 0.93 eV off (root mean square). Half of the valence offsets were within 0.38 eV, but 19 missed by over 1 eV, and the worst by 3.9 eV. Sorted afterwards, those with a face that is said to be made neutral by a partly filled plane, or with a warning of a field, did no better than predicting no change, and those with a gap of over 6 eV were about 1.2 eV off. The work and the dipole are unchecked. About a fifth of the library was added after this comparison: most of its magnets, ordered alloys and semimetals, every crystal of over 24 atoms, and those with Pr, Nd or a noble gas.", "properties": {"valence offset": {"bar": "missed, with a mean error in a change of 0.92 eV, against a bar of 0.35 and 1.76 for predicting no change", "least_change_taken_as_resolved": "0.95 eV"}, "conduction offset": {"bar": "missed, with a mean error in a change of 0.70 eV, against a bar of 0.35 and 1.42 for predicting no change", "least_change_taken_as_resolved": "0.95 eV"}}}, "known_limit": "Our DFT code often warns that a k-mesh, which is shifted off Γ, lacks the crystal's symmetry. For 107 bulk crystals with that warning, the HSE06 gaps were within 0.1 eV of VASP's. Its effect on the slabs is untested.", "warnings": ["Nothing tests how far the two crystals would react in time, or whether this interface could be grown. Other faces, endings or oxygen contents can give very different values."], "caution": "Some of these results are doubtful; see the notes after them.", "substrate": {"formula": "GeAsSe", "space_group": "Pnna", "lattice_lengths_A": [5.091, 10.189, 11.843], "face": "(001)", "cells_in_the_ending": 1, "outer_planes_before_relaxing": "As₂Se₂, Ge₃ at 1.6 Å, Ge at 1.8 Å", "on_the_relaxed_bare_face": "each element's outermost atom lies at a depth of 0.0 Å for Se, 0.3 Å for As and 1.5 Å for Ge", "hse06_gap_eV": 2.28, "r2scan_rvv10_gap_without_spin_orbit_coupling_eV": 1.83, "spin_orbit_coupling_included": true, "bare_ionisation_energy_eV": 6.04, "bare_electron_affinity_eV": 3.76}, "film": {"formula": "InSb", "space_group": "F-43m", "lattice_lengths_A": [6.528, 6.528, 6.528], "face": "(110)", "cells_in_the_ending": 1, "outer_planes_before_relaxing": "InSb, InSb at 2.3 Å", "on_the_relaxed_bare_face": "each element's outermost atom lies at a depth of 0.0 Å for Sb and 0.8 Å for In", "note": "The lattice lengths are the unstrained crystal's, and the bare levels the strained film's.", "hse06_gap_eV": 0.09, "r2scan_rvv10_gap_without_spin_orbit_coupling_eV": 0.09, "spin_orbit_coupling_included": true, "bare_ionisation_energy_eV": 4.65, "bare_electron_affinity_eV": 4.56}, "fit": "5 cells of InSb(110) on 3 of GeAsSe(001), with [1-11] along [110], in 155.6 Å² and 244 atoms; the film is strained by +4.7% and −1.3% in the plane and −1.7% along its normal", "values": {"valence_offset_eV": 1.33, "conduction_offset_eV": -0.86, "work_of_separation_J_per_m2": 0.18, "shortest_distance_across_A": 3.45, "interface_dipole_eV": -0.06, "alignment": "straddling (type I), with the lower conduction edge in InSb and the higher valence edge in InSb"}, "standard_errors": {}, "definitions": {"valence_offset_eV": "The film's valence edge less the substrate's.", "conduction_offset_eV": "The film's conduction edge less the substrate's.", "work_of_separation_J_per_m2": "The energy to part the interface into two relaxed slabs, with the film still strained.", "shortest_distance_across_A": "The shortest distance between an atom of the substrate and one of the film.", "interface_dipole_eV": "How far joining raises the film's levels against the substrate's, from where a common vacuum level puts them."}, "search": ["the learned potential PET-MAD, with D3's dispersion, relaxed 32 placings, and has a work of separation of 0.17 J/m² for this one", "GeAsSe ends, before relaxing and in one cell of its face, in As₂Se₂, Ge₃ at 1.6 Å, Ge at 1.8 Å", "InSb ends, before relaxing and in one cell of its face, in InSb, InSb at 2.3 Å"], "other_endings": [], "bonding": "shortest distance across 3.45 Å (Sb–Se, the film's atom first); contacts within 1.17 times their covalent radii and 0.7 Å of both atoms' shortest: none", "structure": {"cell_A": [[5.091, 10.189, 0.0], [-10.182, 10.189, 0.0], [0.0, 0.0, 60.48]], "symbols": "Se Se As As Ge Ge Ge Ge As As Se Se Se Se As As Ge Ge Ge Ge As As Se Se Se Se As As Ge Ge Ge Ge As As Se Se Se Se As As Ge Ge Ge Ge As As Se Se Se Se As As Ge Ge Ge Ge As As Se Se Se Se As As Ge Ge Ge Ge As As Se Se Se Se As As Ge Ge Ge Ge As As Se Se Se Se As As Ge Ge Ge Ge As As Se Se Se Se As As Ge Ge Ge Ge As As Se Se Se Se As As Ge Ge Ge Ge As As Se Se Se Se As As Ge Ge Ge Ge As As Se Se Se Se As As Ge Ge Ge Ge As As Se Se In Sb In Sb In Sb In Sb In Sb In Sb In Sb In Sb In Sb In Sb In Sb In Sb In Sb In Sb In Sb In Sb In Sb In Sb In Sb In Sb In Sb In Sb In Sb In Sb In Sb In Sb In Sb In Sb In Sb In Sb In Sb In Sb In Sb In Sb In Sb In Sb In Sb In Sb In Sb In Sb In Sb In Sb In Sb In Sb In Sb In Sb In Sb In Sb In Sb In Sb", "substrate_atoms": 144, "positions_from_the_learned_potential_A": [[-0.35, 11.77, 7.65], [-7.28, 8.61, 7.65], [-4.69, 16.15, 7.93], [-2.94, 14.42, 7.93], [-1.27, 10.19, 9.14], [-3.57, 17.83, 9.33], [-4.06, 12.75, 9.33], [-1.27, 15.28, 9.53], [-4.69, 19.5, 10.73], [-2.95, 11.07, 10.73], [-0.37, 13.68, 11.01], [-2.17, 16.89, 11.01], [-4.73, 16.88, 13.63], [-2.91, 13.69, 13.63], [-0.4, 11.06, 13.87], [-7.24, 9.32, 13.87], [-3.82, 15.28, 15.12], [-1.5, 12.74, 15.29], [-6.14, 7.64, 15.29], [-3.82, 10.19, 15.47], [-0.4, 14.41, 16.72], [-2.15, 16.16, 16.72], [-4.73, 18.79, 16.95], [-2.91, 11.78, 16.95], [-0.36, 11.78, 19.55], [-7.27, 8.6, 19.55], [-4.69, 16.16, 19.79], [-2.95, 14.41, 19.79], [-1.27, 10.19, 21.04], [-3.6, 17.83, 21.21], [-4.04, 12.74, 21.21], [-1.27, 15.28, 21.39], [-4.69, 19.51, 22.64], [-2.95, 11.06, 22.64], [-0.36, 13.69, 22.87], [-2.18, 16.88, 22.87], [-4.7, 16.93, 25.53], [-2.94, 13.73, 25.45], [-0.39, 11.04, 25.75], [-7.24, 9.33, 25.84], [-3.81, 15.3, 26.98], [-1.5, 12.77, 27.08], [-6.11, 7.65, 27.22], [-3.8, 10.21, 27.41], [-0.36, 14.4, 28.51], [-2.12, 16.12, 28.58], [-4.79, 18.8, 28.9], [-2.85, 11.85, 28.82], [-5.44, 11.77, 7.65], [2.9, 8.61, 7.65], [0.4, 5.96, 7.93], [-8.03, 14.42, 7.93], [-6.36, 10.19, 9.14], [1.52, 7.64, 9.33], [1.03, 2.56, 9.33], [-6.36, 15.28, 9.53], [0.41, 9.31, 10.73], [-8.04, 11.07, 10.73], [-5.46, 13.68, 11.01], [2.92, 6.7, 11.01], [0.36, 6.69, 13.63], [-8.0, 13.69, 13.63], [-5.49, 11.06, 13.87], [2.95, 9.32, 13.87], [1.27, 5.09, 15.12], [-6.59, 12.74, 15.29], [-6.14, 17.83, 15.29], [-8.91, 10.19, 15.47], [-5.49, 14.41, 16.72], [2.95, 5.97, 16.72], [0.36, 8.6, 16.95], [-8.0, 11.78, 16.95], [-5.46, 11.78, 19.55], [2.91, 8.6, 19.55], [0.4, 5.97, 19.79], [-8.04, 14.41, 19.79], [-6.36, 10.19, 21.04], [1.5, 7.64, 21.21], [1.05, 2.55, 21.21], [-6.36, 15.28, 21.39], [0.4, 9.32, 22.64], [-8.04, 11.06, 22.64], [-5.46, 13.69, 22.87], [2.91, 6.69, 22.87], [0.38, 6.73, 25.5], [-8.0, 13.64, 25.48], [-5.49, 11.06, 25.82], [2.94, 9.32, 25.79], [1.27, 5.08, 26.92], [-6.62, 12.75, 27.2], [-6.14, 17.83, 27.19], [-8.92, 10.2, 27.43], [-5.5, 14.43, 28.58], [2.91, 5.95, 28.55], [0.35, 8.61, 28.89], [-7.99, 11.8, 28.9], [-0.35, 1.58, 7.65], [-2.19, 8.61, 7.65], [-4.69, 5.96, 7.93], [-2.94, 4.23, 7.93], [3.82, 10.19, 9.14], [-3.57, 7.64, 9.33], [1.03, 12.75, 9.33], [-1.27, 5.1, 9.53], [-4.69, 9.31, 10.73], [2.15, 11.07, 10.73], [-0.37, 3.49, 11.01], [-2.17, 6.7, 11.01], [-4.73, 6.69, 13.63], [-2.91, 3.5, 13.63], [-0.4, 0.87, 13.87], [-2.15, 9.32, 13.87], [-3.82, 5.09, 15.12], [-1.5, 2.55, 15.29], [-1.05, 7.64, 15.29], [1.27, 10.19, 15.47], [-0.4, 4.22, 16.72], [-2.15, 5.97, 16.72], [-4.73, 8.6, 16.95], [2.18, 11.78, 16.95], [-0.36, 1.59, 19.55], [-2.18, 8.6, 19.55], [-4.69, 5.97, 19.79], [-2.95, 4.22, 19.79], [3.82, 10.19, 21.04], [-3.6, 7.64, 21.21], [1.05, 12.74, 21.21], [-1.27, 5.09, 21.39], [-4.69, 9.32, 22.64], [2.15, 11.06, 22.64], [-0.36, 3.5, 22.87], [-2.18, 6.69, 22.87], [-4.71, 6.77, 25.5], [-2.93, 3.49, 25.45], [-0.39, 0.86, 25.79], [-2.15, 9.31, 25.8], [-3.8, 5.12, 26.92], [-1.52, 2.56, 27.13], [-1.03, 7.63, 27.2], [1.26, 10.19, 27.39], [-0.39, 4.21, 28.52], [-2.15, 5.94, 28.57], [-4.71, 8.62, 28.9], [2.19, 11.81, 28.84], [2.4, 8.85, 52.01], [3.82, 11.12, 52.83], [-3.98, 16.55, 50.4], [3.41, 6.86, 50.32], [2.62, 8.43, 48.07], [3.89, 10.98, 48.07], [-4.0, 16.58, 45.81], [3.38, 6.9, 45.81], [2.62, 8.43, 43.54], [3.89, 10.98, 43.54], [-4.0, 16.58, 41.27], [3.38, 6.9, 41.27], [2.62, 8.43, 39.0], [3.89, 10.98, 39.0], [-4.0, 16.58, 36.73], [3.38, 6.9, 36.73], [2.66, 8.38, 34.39], [3.93, 10.94, 34.49], [-4.2, 17.0, 32.79], [3.32, 7.05, 31.97], [-0.65, 14.97, 52.01], [-4.33, 7.05, 52.83], [-1.94, 2.28, 50.4], [0.35, 12.97, 50.32], [-0.44, 14.55, 48.07], [-4.25, 6.9, 48.07], [-1.96, 2.32, 45.81], [0.33, 13.01, 45.81], [-0.44, 14.55, 43.54], [-4.25, 6.9, 43.54], [-1.96, 2.32, 41.27], [0.33, 13.01, 41.27], [-0.44, 14.55, 39.0], [-4.25, 6.9, 39.0], [-1.96, 2.32, 36.73], [0.33, 13.01, 36.73], [-0.41, 14.47, 34.39], [-4.23, 6.83, 34.51], [-2.18, 2.72, 32.77], [0.24, 13.15, 31.97], [-8.8, 10.89, 52.01], [-7.38, 13.16, 52.83], [-4.99, 8.39, 50.4], [-7.79, 8.89, 50.32], [-8.58, 10.47, 48.07], [-7.31, 13.01, 48.07], [-5.02, 8.43, 45.81], [-7.82, 8.94, 45.81], [-8.58, 10.47, 43.54], [-7.31, 13.01, 43.54], [-5.02, 8.43, 41.27], [-7.82, 8.94, 41.27], [-8.58, 10.47, 39.0], [-7.31, 13.01, 39.0], [-5.02, 8.43, 36.73], [-7.82, 8.94, 36.73], [-8.54, 10.41, 34.37], [-7.29, 12.96, 34.5], [-5.24, 8.8, 32.79], [-7.89, 9.07, 31.95], [-1.67, 6.81, 52.01], [-0.26, 9.08, 52.83], [2.13, 4.32, 50.4], [-0.66, 4.82, 50.32], [-1.45, 6.39, 48.07], [-0.18, 8.94, 48.07], [2.11, 4.36, 45.81], [-0.69, 4.86, 45.81], [-1.45, 6.39, 43.54], [-0.18, 8.94, 43.54], [2.11, 4.36, 41.27], [-0.69, 4.86, 41.27], [-1.45, 6.39, 39.0], [-0.18, 8.94, 39.0], [2.11, 4.36, 36.73], [-0.69, 4.86, 36.73], [-1.42, 6.35, 34.4], [-0.15, 8.89, 34.5], [1.92, 4.77, 32.79], [-0.75, 5.01, 31.99], [-4.72, 12.93, 52.01], [-3.31, 15.2, 52.83], [-0.92, 10.43, 50.4], [-3.72, 10.93, 50.32], [-4.51, 12.51, 48.07], [-3.24, 15.05, 48.07], [-0.95, 10.47, 45.81], [-3.75, 10.98, 45.81], [-4.51, 12.51, 43.54], [-3.24, 15.05, 43.54], [-0.95, 10.47, 41.27], [-3.75, 10.98, 41.27], [-4.51, 12.51, 39.0], [-3.24, 15.05, 39.0], [-0.95, 10.47, 36.73], [-3.75, 10.98, 36.73], [-4.49, 12.46, 34.41], [-3.21, 15.01, 34.5], [-1.15, 10.86, 32.78], [-3.84, 11.08, 32.02]], "relaxed_positions_A": [[-0.35, 11.77, 7.65], [-7.28, 8.61, 7.65], [-4.69, 16.15, 7.93], [-2.94, 14.42, 7.93], [-1.27, 10.19, 9.14], [-3.57, 17.83, 9.33], [-4.06, 12.75, 9.33], [-1.27, 15.28, 9.53], [-4.69, 19.5, 10.73], [-2.95, 11.07, 10.73], [-0.37, 13.68, 11.01], [-2.17, 16.89, 11.01], [-4.73, 16.88, 13.63], [-2.91, 13.69, 13.63], [-0.4, 11.06, 13.87], [-7.24, 9.32, 13.87], [-3.82, 15.28, 15.12], [-1.5, 12.74, 15.29], [-6.14, 7.64, 15.29], [-3.82, 10.19, 15.47], [-0.4, 14.41, 16.72], [-2.15, 16.16, 16.72], [-4.73, 18.79, 16.95], [-2.91, 11.78, 16.95], [-0.36, 11.78, 19.55], [-7.27, 8.6, 19.55], [-4.69, 16.16, 19.79], [-2.95, 14.41, 19.79], [-1.27, 10.19, 21.04], [-3.6, 17.83, 21.21], [-4.04, 12.74, 21.21], [-1.27, 15.28, 21.39], [-4.69, 19.51, 22.64], [-2.95, 11.06, 22.64], [-0.36, 13.69, 22.87], [-2.18, 16.88, 22.87], [-4.72, 16.92, 25.53], [-2.93, 13.73, 25.45], [-0.38, 11.04, 25.75], [-7.25, 9.33, 25.83], [-3.81, 15.3, 26.98], [-1.48, 12.77, 27.09], [-6.12, 7.65, 27.22], [-3.8, 10.21, 27.42], [-0.36, 14.42, 28.51], [-2.12, 16.13, 28.59], [-4.8, 18.8, 28.91], [-2.83, 11.85, 28.82], [-5.44, 11.77, 7.65], [2.9, 8.61, 7.65], [0.4, 5.96, 7.93], [-8.03, 14.42, 7.93], [-6.36, 10.19, 9.14], [1.52, 7.64, 9.33], [1.03, 2.56, 9.33], [-6.36, 15.28, 9.53], [0.41, 9.31, 10.73], [-8.04, 11.07, 10.73], [-5.46, 13.68, 11.01], [2.92, 6.7, 11.01], [0.36, 6.69, 13.63], [-8.0, 13.69, 13.63], [-5.49, 11.06, 13.87], [2.95, 9.32, 13.87], [1.27, 5.09, 15.12], [-6.59, 12.74, 15.29], [-6.14, 17.83, 15.29], [-8.91, 10.19, 15.47], [-5.49, 14.41, 16.72], [2.95, 5.97, 16.72], [0.36, 8.6, 16.95], [-8.0, 11.78, 16.95], [-5.46, 11.78, 19.55], [2.91, 8.6, 19.55], [0.4, 5.97, 19.79], [-8.04, 14.41, 19.79], [-6.36, 10.19, 21.04], [1.5, 7.64, 21.21], [1.05, 2.55, 21.21], [-6.36, 15.28, 21.39], [0.4, 9.32, 22.64], [-8.04, 11.06, 22.64], [-5.46, 13.69, 22.87], [2.91, 6.69, 22.87], [0.37, 6.74, 25.49], [-7.99, 13.64, 25.48], [-5.49, 11.06, 25.81], [2.93, 9.32, 25.79], [1.27, 5.09, 26.9], [-6.6, 12.74, 27.2], [-6.15, 17.84, 27.2], [-8.92, 10.19, 27.44], [-5.49, 14.44, 28.59], [2.9, 5.94, 28.55], [0.35, 8.61, 28.89], [-7.98, 11.8, 28.9], [-0.35, 1.58, 7.65], [-2.19, 8.61, 7.65], [-4.69, 5.96, 7.93], [-2.94, 4.23, 7.93], [3.82, 10.19, 9.14], [-3.57, 7.64, 9.33], [1.03, 12.75, 9.33], [-1.27, 5.1, 9.53], [-4.69, 9.31, 10.73], [2.15, 11.07, 10.73], [-0.37, 3.49, 11.01], [-2.17, 6.7, 11.01], [-4.73, 6.69, 13.63], [-2.91, 3.5, 13.63], [-0.4, 0.87, 13.87], [-2.15, 9.32, 13.87], [-3.82, 5.09, 15.12], [-1.5, 2.55, 15.29], [-1.05, 7.64, 15.29], [1.27, 10.19, 15.47], [-0.4, 4.22, 16.72], [-2.15, 5.97, 16.72], [-4.73, 8.6, 16.95], [2.18, 11.78, 16.95], [-0.36, 1.59, 19.55], [-2.18, 8.6, 19.55], [-4.69, 5.97, 19.79], [-2.95, 4.22, 19.79], [3.82, 10.19, 21.04], [-3.6, 7.64, 21.21], [1.05, 12.74, 21.21], [-1.27, 5.09, 21.39], [-4.69, 9.32, 22.64], [2.15, 11.06, 22.64], [-0.36, 3.5, 22.87], [-2.18, 6.69, 22.87], [-4.73, 6.77, 25.5], [-2.93, 3.48, 25.45], [-0.39, 0.85, 25.79], [-2.15, 9.33, 25.79], [-3.8, 5.12, 26.91], [-1.51, 2.56, 27.12], [-1.04, 7.65, 27.19], [1.26, 10.2, 27.4], [-0.39, 4.22, 28.52], [-2.15, 5.94, 28.55], [-4.72, 8.61, 28.9], [2.19, 11.83, 28.84], [2.41, 8.84, 52.02], [3.82, 11.11, 52.84], [-3.97, 16.54, 50.41], [3.41, 6.85, 50.33], [2.62, 8.42, 48.09], [3.9, 10.97, 48.09], [-3.99, 16.58, 45.82], [3.39, 6.89, 45.82], [2.62, 8.42, 43.55], [3.9, 10.97, 43.55], [-3.99, 16.58, 41.28], [3.39, 6.89, 41.28], [2.62, 8.42, 39.02], [3.9, 10.97, 39.01], [-3.99, 16.58, 36.75], [3.39, 6.89, 36.75], [2.66, 8.38, 34.41], [3.93, 10.93, 34.49], [-4.19, 16.99, 32.77], [3.32, 7.07, 31.97], [-0.65, 14.96, 52.02], [-4.32, 7.04, 52.84], [-1.93, 2.27, 50.41], [0.36, 12.96, 50.33], [-0.43, 14.54, 48.09], [-4.25, 6.89, 48.09], [-1.96, 2.31, 45.82], [0.33, 13.0, 45.82], [-0.43, 14.54, 43.55], [-4.25, 6.89, 43.55], [-1.96, 2.31, 41.28], [0.33, 13.0, 41.28], [-0.43, 14.54, 39.02], [-4.25, 6.89, 39.01], [-1.96, 2.31, 36.75], [0.33, 13.0, 36.75], [-0.42, 14.46, 34.41], [-4.23, 6.82, 34.51], [-2.17, 2.71, 32.75], [0.23, 13.14, 31.98], [-8.79, 10.88, 52.02], [-7.38, 13.15, 52.84], [-4.99, 8.39, 50.41], [-7.79, 8.89, 50.33], [-8.58, 10.46, 48.09], [-7.3, 13.0, 48.09], [-5.01, 8.42, 45.82], [-7.81, 8.93, 45.82], [-8.58, 10.46, 43.55], [-7.3, 13.0, 43.55], [-5.01, 8.42, 41.28], [-7.81, 8.93, 41.28], [-8.58, 10.46, 39.02], [-7.3, 13.0, 39.01], [-5.01, 8.42, 36.75], [-7.81, 8.93, 36.75], [-8.54, 10.4, 34.39], [-7.29, 12.96, 34.5], [-5.23, 8.79, 32.79], [-7.88, 9.08, 31.94], [-1.66, 6.81, 52.02], [-0.25, 9.08, 52.84], [2.14, 4.31, 50.41], [-0.66, 4.81, 50.33], [-1.45, 6.39, 48.09], [-0.18, 8.93, 48.09], [2.11, 4.35, 45.82], [-0.69, 4.85, 45.82], [-1.45, 6.39, 43.55], [-0.18, 8.93, 43.55], [2.11, 4.35, 41.28], [-0.69, 4.85, 41.28], [-1.45, 6.39, 39.02], [-0.18, 8.93, 39.01], [2.11, 4.35, 36.75], [-0.69, 4.85, 36.75], [-1.42, 6.34, 34.42], [-0.14, 8.88, 34.5], [1.93, 4.76, 32.78], [-0.75, 5.02, 32.0], [-4.72, 12.92, 52.02], [-3.31, 15.19, 52.84], [-0.92, 10.42, 50.41], [-3.71, 10.92, 50.33], [-4.5, 12.5, 48.09], [-3.23, 15.04, 48.09], [-0.94, 10.46, 45.82], [-3.74, 10.97, 45.82], [-4.5, 12.5, 43.55], [-3.23, 15.04, 43.55], [-0.94, 10.46, 41.28], [-3.74, 10.97, 41.28], [-4.5, 12.5, 39.02], [-3.23, 15.04, 39.01], [-0.94, 10.46, 36.75], [-3.74, 10.97, 36.75], [-4.49, 12.46, 34.43], [-3.21, 15.0, 34.49], [-1.17, 10.84, 32.77], [-3.86, 11.1, 32.02]], "largest_force_eV_per_A": 0.013}, "notes_on_the_results": {"warnings": ["r²SCAN inverts InSb's bands, at least with spin–orbit coupling, so its shifts are those of its p and s levels at Γ, which were told apart once beforehand. Its edges are less sure for that."]}, "run_times": ["structure search with the learned potential PET-MAD and D3 (244 atoms): 628 s on 16 vCPUs (AMD EPYC).", "r²SCAN+rVV10 potentials and edges of a bulk crystal in our DFT code, 2 runs (2 to 24 atoms): 5 to 32 s each on 16 vCPUs (AMD EPYC, Intel Xeon).", "HSE06 band edges of a bulk crystal in our DFT code (24 atoms): 33 s on 60 vCPUs (Intel Xeon).", "HSE06 band edges of a bulk crystal in our DFT code (2 atoms): 6 s on 16 vCPUs (AMD EPYC).", "r²SCAN+rVV10 relaxation of a slab in our DFT code (244 atoms): 542 s on 60 vCPUs (Intel Xeon).", "r²SCAN+rVV10 single point of a slab in our DFT code (244 atoms): 296 s on 60 vCPUs (Intel Xeon).", "r²SCAN+rVV10 relaxation of a slab in our DFT code, 2 runs (100 to 144 atoms): 141 to 180 s each on 16 vCPUs (AMD EPYC).", "r²SCAN+rVV10 single point of a slab in our DFT code, 2 runs (100 to 144 atoms): 94 to 167 s each on 16 vCPUs (AMD EPYC).", "r²SCAN+rVV10 relaxation of a slab in our DFT code, with no result as it stopped with an error, 2 runs: 256 to 260 s each on 16 vCPUs (AMD EPYC).", "r²SCAN+rVV10 single point of a slab in our DFT code, with no result as it stopped with an error, 2 runs: 317 to 360 s each on 16 vCPUs (AMD EPYC, Intel Xeon)."]}